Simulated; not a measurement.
{"material": "I-42d AgInSe₂(110) on P2₁/m TiS₃(001)", "family": "junctions of semiconductors and insulators", "design": {"substrate": "TiS3", "film": "AgInSe2", "fit": 1}, "method": "One abrupt interface between two stoichiometric slabs in vacuum, at 0 K, with the film strained to the substrate. Indices are on the axes of each space group's standard setting. Each crystal was relaxed beforehand in r²SCAN+rVV10 in VASP. The learned potential PET-MAD ranked its faces and endings, and with D3 chose the arrangement, and but for magnetic metals and some other magnets set the film's thinning and inner displacements and each slab's far face, which DFT holds as they are. r²SCAN+rVV10 in our DFT code (PAW, 480 eV, dipole correction) relaxed up to 6 Å on each side of the interface, and the same atoms of each slab alone, for up to three pairs of endings. The values are those of the pair with the highest work of separation less the cost of its two cuts, which is the potential's less what the bare slabs gain in DFT. Band edges are those of the unstrained bulk crystals in HSE06, plus any spin–orbit shift from r²SCAN in VASP, lined up by the atoms' potentials in each slab's middle, and followed to the interface along any field there.", "check_against_measurements": {"summary": "The valence offsets were compared with published measurements on 103 pairs, whatever face was measured, and the conduction offsets on 40, many of them derived from measured gaps. They were 0.91 and 0.93 eV off (root mean square). Half of the valence offsets were within 0.38 eV, but 19 missed by over 1 eV, and the worst by 3.9 eV. Sorted afterwards, those with a face that is said to be made neutral by a partly filled plane, or with a warning of a field, did no better than predicting no change, and those with a gap of over 6 eV were about 1.2 eV off. The work and the dipole are unchecked. About a fifth of the library was added after this comparison: most of its magnets, ordered alloys and semimetals, every crystal of over 24 atoms, and those with Pr, Nd or a noble gas.", "properties": {"valence offset": {"bar": "missed, with a mean error in a change of 0.92 eV, against a bar of 0.35 and 1.76 for predicting no change", "least_change_taken_as_resolved": "0.95 eV"}, "conduction offset": {"bar": "missed, with a mean error in a change of 0.70 eV, against a bar of 0.35 and 1.42 for predicting no change", "least_change_taken_as_resolved": "0.95 eV"}}}, "known_limit": "Our DFT code often warns that a k-mesh, which is shifted off Γ, lacks the crystal's symmetry. For 107 bulk crystals with that warning, the HSE06 gaps were within 0.1 eV of VASP's. Its effect on the slabs is untested.", "warnings": ["Nothing tests how far the two crystals would react in time, or whether this interface could be grown. Other faces, endings or oxygen contents can give very different values."], "substrate": {"formula": "TiS3", "space_group": "P2_1/m", "lattice_lengths_A": [4.988, 3.403, 8.81], "face": "(001)", "cells_in_the_ending": 1, "outer_planes_before_relaxing": "S₂, Ti at 1.5 Å, S at 2.4 Å", "on_the_relaxed_bare_face": "each element's outermost atom lies at a depth of 0.0 Å for S and 1.5 Å for Ti", "hse06_gap_eV": 1.09, "r2scan_rvv10_gap_without_spin_orbit_coupling_eV": 0.49, "spin_orbit_coupling_included": false, "bare_ionisation_energy_eV": 5.85, "bare_electron_affinity_eV": 4.76}, "film": {"formula": "AgInSe2", "space_group": "I-42d", "lattice_lengths_A": [6.128, 6.128, 11.779], "face": "(110)", "cells_in_the_ending": 1, "outer_planes_before_relaxing": "AgInSe₂, AgInSe₂ at 2.2 Å", "on_the_relaxed_bare_face": "each element's outermost atom lies at a depth of 0.0 Å for Se, 1.1 Å for In and 1.2 Å for Ag", "note": "The lattice lengths are the unstrained crystal's, and the bare levels the strained film's.", "hse06_gap_eV": 0.88, "r2scan_rvv10_gap_without_spin_orbit_coupling_eV": 0.36, "spin_orbit_coupling_included": true, "bare_ionisation_energy_eV": 5.93, "bare_electron_affinity_eV": 5.05}, "fit": "2 cells of AgInSe₂(110) on 6 of TiS₃(001), with [1-10] along [1-20], in 101.8 Å² and 232 atoms; the film is strained by +3.0% and −3.2% in the plane and −0.4% along its normal", "values": {"valence_offset_eV": -0.06, "conduction_offset_eV": -0.26, "work_of_separation_J_per_m2": 0.23, "shortest_distance_across_A": 3.38, "interface_dipole_eV": 0.03, "alignment": "between types I and II, as the two valence edges are nearly level"}, "standard_errors": {}, "definitions": {"valence_offset_eV": "The film's valence edge less the substrate's.", "conduction_offset_eV": "The film's conduction edge less the substrate's.", "work_of_separation_J_per_m2": "The energy to part the interface into two relaxed slabs, with the film still strained.", "shortest_distance_across_A": "The shortest distance between an atom of the substrate and one of the film.", "interface_dipole_eV": "How far joining raises the film's levels against the substrate's, from where a common vacuum level puts them."}, "search": ["the learned potential PET-MAD, with D3's dispersion, relaxed 32 placings, and has a work of separation of 0.24 J/m² for this one", "TiS₃ ends, before relaxing and in one cell of its face, in S₂, Ti at 1.5 Å, S at 2.4 Å", "AgInSe₂ ends, before relaxing and in one cell of its face, in AgInSe₂, AgInSe₂ at 2.2 Å"], "other_endings": [], "bonding": "shortest distance across 3.38 Å (Se–S, the film's atom first); contacts within 1.17 times their covalent radii and 0.7 Å of both atoms' shortest: none", "structure": {"cell_A": [[6.806, 4.988, 0.0], [-6.806, 9.976, 0.0], [0.0, 0.0, 61.44]], "symbols": "S S Ti S S Ti S S S S Ti S S Ti S S S S Ti S S Ti S S S S Ti S S Ti S S S S Ti S S Ti S S S S Ti S S Ti S S S S Ti S S Ti S S S S Ti S S Ti S S S S Ti S S Ti S S S S Ti S S Ti S S S S Ti S S Ti S S S S Ti S S Ti S S S S Ti S S Ti S S S S Ti S S Ti S S S S Ti S S Ti S S S S Ti S S Ti S S S S Ti S S Ti S S S S Ti S S Ti S S Se Ag In Se Se Ag In Se Se Ag In Se Se Ag In Se Se Ag In Se Se Ag In Se Se Ag In Se Se Ag In Se Se Ag In Se Se Ag In Se Se Ag In Se Se Ag In Se Se Ag In Se Se Ag In Se Se Ag In Se Se Ag In Se Se Ag In Se Se Ag In Se Se Ag In Se Se Ag In Se Se Ag In Se Se Ag In Se", "substrate_atoms": 144, "positions_from_the_learned_potential_A": [[-2.55, 9.86, 6.51], [-2.56, 6.91, 6.51], [-0.85, 5.89, 8.01], [-0.85, 8.39, 8.91], [-2.55, 5.89, 9.77], [-2.55, 8.38, 10.67], [-0.85, 7.36, 12.16], [-0.85, 9.39, 12.19], [-2.55, 6.02, 15.22], [-2.55, 8.05, 15.25], [-0.85, 7.02, 16.74], [-0.85, 9.52, 17.63], [-2.55, 7.02, 18.51], [-2.55, 9.52, 19.41], [-0.85, 8.49, 20.9], [-0.85, 5.53, 20.92], [-2.55, 7.16, 23.96], [-2.55, 9.18, 23.98], [-0.85, 8.16, 25.47], [-0.85, 5.66, 26.36], [-2.55, 8.15, 27.23], [-2.55, 5.66, 28.13], [-0.86, 9.63, 29.62], [-0.83, 6.68, 29.6], [4.26, 4.88, 6.51], [-2.56, 11.9, 6.51], [-0.85, 10.88, 8.01], [-0.85, 13.37, 8.91], [-2.55, 10.88, 9.77], [4.25, 3.39, 10.67], [-0.85, 12.34, 12.16], [5.96, 4.4, 12.19], [-2.55, 11.01, 15.22], [-2.55, 13.04, 15.25], [-0.85, 12.01, 16.74], [5.96, 4.53, 17.63], [-2.55, 12.01, 18.51], [4.25, 4.53, 19.41], [-0.85, 13.48, 20.9], [-0.85, 10.52, 20.92], [-2.55, 12.14, 23.96], [4.25, 4.2, 23.98], [-0.85, 13.15, 25.47], [-0.85, 10.66, 26.37], [4.26, 3.17, 27.23], [-2.55, 10.65, 28.14], [5.99, 4.64, 29.59], [-0.85, 11.66, 29.65], [0.86, 4.88, 6.51], [0.84, 1.92, 6.51], [-4.25, 10.88, 8.01], [2.55, 3.4, 8.91], [0.85, 0.9, 9.77], [0.85, 3.39, 10.67], [2.55, 2.37, 12.16], [2.55, 4.4, 12.19], [0.85, 1.03, 15.22], [0.85, 3.06, 15.25], [2.55, 2.03, 16.74], [2.55, 4.53, 17.63], [0.85, 2.03, 18.51], [0.85, 4.53, 19.41], [2.55, 3.51, 20.9], [-4.25, 10.52, 20.92], [0.85, 2.17, 23.96], [0.85, 4.2, 23.98], [2.55, 3.17, 25.47], [-4.24, 10.65, 26.37], [0.85, 3.17, 27.23], [0.86, 0.68, 28.12], [2.55, 4.64, 29.61], [-4.25, 11.67, 29.64], [0.86, 9.86, 6.51], [0.84, 6.91, 6.51], [2.55, 5.89, 8.01], [2.55, 8.39, 8.91], [0.85, 5.89, 9.77], [0.85, 8.38, 10.67], [2.55, 7.36, 12.16], [2.55, 9.39, 12.19], [0.85, 6.02, 15.22], [0.85, 8.05, 15.25], [2.55, 7.02, 16.74], [2.55, 9.52, 17.63], [0.85, 7.02, 18.51], [0.85, 9.52, 19.41], [2.55, 8.49, 20.9], [2.55, 5.53, 20.92], [0.85, 7.16, 23.96], [0.85, 9.18, 23.98], [2.55, 8.16, 25.47], [2.56, 5.67, 26.36], [0.85, 8.16, 27.23], [0.85, 5.66, 28.12], [2.56, 9.63, 29.63], [2.54, 6.67, 29.64], [-5.95, 9.86, 6.51], [0.84, 11.9, 6.51], [2.55, 10.88, 8.01], [-4.25, 8.39, 8.91], [0.85, 10.88, 9.77], [0.85, 13.37, 10.67], [-4.25, 7.36, 12.16], [-4.25, 9.39, 12.19], [0.85, 11.01, 15.22], [0.85, 13.04, 15.25], [-4.25, 7.02, 16.74], [-4.25, 9.52, 17.63], [0.85, 12.01, 18.51], [-5.96, 9.52, 19.41], [-4.25, 8.49, 20.9], [2.55, 10.52, 20.92], [0.85, 12.14, 23.96], [-5.96, 9.18, 23.98], [-4.25, 8.16, 25.47], [2.55, 10.65, 26.37], [0.86, 13.14, 27.23], [0.85, 10.65, 28.13], [-4.26, 9.64, 29.64], [-4.26, 6.68, 29.61], [-2.55, 4.88, 6.51], [4.25, 6.91, 6.51], [5.96, 5.89, 8.01], [-0.85, 3.4, 8.91], [4.25, 5.89, 9.77], [4.25, 8.38, 10.67], [-0.85, 2.37, 12.16], [-0.85, 4.4, 12.19], [4.25, 6.02, 15.22], [4.25, 8.05, 15.25], [-0.85, 2.03, 16.74], [-0.85, 4.53, 17.63], [4.25, 7.02, 18.51], [-2.55, 4.53, 19.41], [-0.85, 3.51, 20.9], [5.96, 5.53, 20.92], [4.25, 7.16, 23.96], [-2.55, 4.2, 23.98], [-0.85, 3.17, 25.47], [5.96, 5.67, 26.36], [4.26, 8.15, 27.24], [4.26, 5.66, 28.13], [-0.85, 4.65, 29.64], [-0.86, 1.68, 29.62], [4.24, 4.91, 54.93], [6.48, 5.25, 53.71], [-3.6, 5.45, 53.79], [0.73, 2.6, 54.38], [4.09, 8.57, 52.26], [-3.17, 8.34, 52.58], [-0.13, 11.22, 52.23], [-5.86, 8.61, 52.16], [0.81, 2.46, 50.14], [-3.35, 4.99, 50.09], [-6.76, 9.96, 50.13], [4.25, 5.0, 50.13], [0.83, 13.71, 47.99], [0.06, 11.2, 47.97], [-3.38, 8.7, 47.95], [4.24, 8.68, 47.94], [4.24, 4.94, 45.83], [-6.74, 9.95, 45.79], [-3.38, 4.96, 45.82], [0.83, 2.49, 45.78], [4.23, 8.72, 43.67], [-3.34, 8.71, 43.66], [0.02, 11.19, 43.64], [0.83, 13.67, 43.63], [0.83, 2.45, 41.51], [-3.34, 4.96, 41.48], [-6.79, 9.95, 41.51], [4.24, 4.98, 41.47], [0.83, 13.71, 39.36], [0.06, 11.2, 39.35], [-3.38, 8.7, 39.32], [4.24, 8.68, 39.31], [4.26, 4.91, 37.22], [-6.7, 9.98, 37.14], [3.4, 9.92, 37.2], [0.82, 2.54, 37.14], [4.24, 8.58, 35.12], [-3.09, 8.37, 34.85], [0.03, 11.31, 35.01], [-5.8, 8.73, 35.01], [0.75, 2.54, 32.87], [3.29, 2.8, 33.53], [6.44, 5.31, 33.51], [4.19, 4.94, 32.51], [-2.57, 7.41, 54.93], [-0.33, 7.75, 53.71], [3.21, 2.96, 53.79], [0.73, 10.08, 54.38], [-2.71, 11.06, 52.26], [3.64, 5.84, 52.58], [-0.13, 3.74, 52.23], [0.95, 6.12, 52.16], [0.81, 9.95, 50.14], [-3.35, 12.47, 50.09], [0.05, 7.46, 50.13], [-2.55, 7.49, 50.13], [0.83, 6.23, 47.99], [0.06, 3.72, 47.97], [3.42, 6.21, 47.95], [-2.57, 11.17, 47.94], [-2.57, 7.44, 45.83], [0.06, 7.46, 45.79], [-3.38, 12.44, 45.82], [0.83, 9.97, 45.78], [-2.57, 11.22, 43.67], [3.47, 6.21, 43.66], [0.02, 3.71, 43.64], [0.83, 6.19, 43.63], [0.83, 9.93, 41.51], [-3.34, 12.45, 41.48], [0.02, 7.46, 41.51], [-2.57, 7.47, 41.47], [0.83, 6.23, 39.36], [0.06, 3.72, 39.35], [3.42, 6.21, 39.32], [-2.57, 11.17, 39.31], [-2.54, 7.39, 37.22], [0.11, 7.46, 37.13], [-3.4, 12.42, 37.2], [0.82, 10.0, 37.15], [-2.55, 11.04, 35.16], [3.69, 5.91, 34.85], [0.02, 3.83, 34.99], [0.98, 6.24, 34.97], [0.82, 10.05, 32.9], [-3.42, 5.42, 33.53], [-0.35, 7.84, 33.46], [-2.61, 7.56, 32.44]], "relaxed_positions_A": [[-2.55, 9.86, 6.51], [-2.56, 6.91, 6.51], [-0.85, 5.89, 8.01], [-0.85, 8.39, 8.91], [-2.55, 5.89, 9.77], [-2.55, 8.38, 10.67], [-0.85, 7.36, 12.16], [-0.85, 9.39, 12.19], [-2.55, 6.02, 15.22], [-2.55, 8.05, 15.25], [-0.85, 7.02, 16.74], [-0.85, 9.52, 17.63], [-2.55, 7.02, 18.51], [-2.55, 9.52, 19.41], [-0.85, 8.49, 20.9], [-0.85, 5.53, 20.92], [-2.55, 7.16, 23.96], [-2.55, 9.18, 23.98], [-0.85, 8.16, 25.47], [-0.86, 5.66, 26.36], [-2.55, 8.16, 27.24], [-2.55, 5.66, 28.14], [-0.85, 9.63, 29.63], [-0.83, 6.69, 29.6], [4.26, 4.88, 6.51], [-2.56, 11.9, 6.51], [-0.85, 10.88, 8.01], [-0.85, 13.37, 8.91], [-2.55, 10.88, 9.77], [4.25, 3.39, 10.67], [-0.85, 12.34, 12.16], [5.96, 4.4, 12.19], [-2.55, 11.01, 15.22], [-2.55, 13.04, 15.25], [-0.85, 12.01, 16.74], [5.96, 4.53, 17.63], [-2.55, 12.01, 18.51], [4.25, 4.53, 19.41], [-0.85, 13.48, 20.9], [-0.85, 10.52, 20.92], [-2.55, 12.14, 23.96], [4.25, 4.2, 23.98], [-0.85, 13.15, 25.47], [-0.85, 10.66, 26.37], [4.26, 3.17, 27.24], [-2.55, 10.65, 28.15], [5.98, 4.64, 29.6], [-0.85, 11.66, 29.67], [0.86, 4.88, 6.51], [0.84, 1.92, 6.51], [-4.25, 10.88, 8.01], [2.55, 3.4, 8.91], [0.85, 0.9, 9.77], [0.85, 3.39, 10.67], [2.55, 2.37, 12.16], [2.55, 4.4, 12.19], [0.85, 1.03, 15.22], [0.85, 3.06, 15.25], [2.55, 2.03, 16.74], [2.55, 4.53, 17.63], [0.85, 2.03, 18.51], [0.85, 4.53, 19.41], [2.55, 3.51, 20.9], [-4.25, 10.52, 20.92], [0.85, 2.17, 23.96], [0.85, 4.2, 23.98], [2.55, 3.17, 25.47], [-4.25, 10.65, 26.37], [0.85, 3.17, 27.24], [0.86, 0.69, 28.13], [2.55, 4.64, 29.61], [-4.25, 11.68, 29.65], [0.86, 9.86, 6.51], [0.84, 6.91, 6.51], [2.55, 5.89, 8.01], [2.55, 8.39, 8.91], [0.85, 5.89, 9.77], [0.85, 8.38, 10.67], [2.55, 7.36, 12.16], [2.55, 9.39, 12.19], [0.85, 6.02, 15.22], [0.85, 8.05, 15.25], [2.55, 7.02, 16.74], [2.55, 9.52, 17.63], [0.85, 7.02, 18.51], [0.85, 9.52, 19.41], [2.55, 8.49, 20.9], [2.55, 5.53, 20.92], [0.85, 7.16, 23.96], [0.85, 9.18, 23.98], [2.55, 8.16, 25.47], [2.55, 5.67, 26.36], [0.85, 8.16, 27.24], [0.85, 5.66, 28.13], [2.56, 9.64, 29.65], [2.54, 6.67, 29.64], [-5.95, 9.86, 6.51], [0.84, 11.9, 6.51], [2.55, 10.88, 8.01], [-4.25, 8.39, 8.91], [0.85, 10.88, 9.77], [0.85, 13.37, 10.67], [-4.25, 7.36, 12.16], [-4.25, 9.39, 12.19], [0.85, 11.01, 15.22], [0.85, 13.04, 15.25], [-4.25, 7.02, 16.74], [-4.25, 9.52, 17.63], [0.85, 12.01, 18.51], [-5.96, 9.52, 19.41], [-4.25, 8.49, 20.9], [2.55, 10.52, 20.92], [0.85, 12.14, 23.96], [-5.96, 9.18, 23.98], [-4.25, 8.16, 25.47], [2.55, 10.65, 26.37], [0.85, 13.14, 27.24], [0.84, 10.65, 28.14], [-4.26, 9.64, 29.65], [-4.26, 6.68, 29.62], [-2.55, 4.88, 6.51], [4.25, 6.91, 6.51], [5.96, 5.89, 8.01], [-0.85, 3.4, 8.91], [4.25, 5.89, 9.77], [4.25, 8.38, 10.67], [-0.85, 2.37, 12.16], [-0.85, 4.4, 12.19], [4.25, 6.02, 15.22], [4.25, 8.05, 15.25], [-0.85, 2.03, 16.74], [-0.85, 4.53, 17.63], [4.25, 7.02, 18.51], [-2.55, 4.53, 19.41], [-0.85, 3.51, 20.9], [5.96, 5.53, 20.92], [4.25, 7.16, 23.96], [-2.55, 4.2, 23.98], [-0.85, 3.17, 25.47], [5.96, 5.67, 26.36], [4.25, 8.16, 27.25], [4.25, 5.66, 28.13], [-0.85, 4.65, 29.67], [-0.86, 1.69, 29.63], [4.23, 4.92, 54.95], [6.47, 5.26, 53.73], [-3.6, 5.46, 53.81], [0.73, 2.6, 54.4], [4.09, 8.57, 52.28], [-3.17, 8.34, 52.6], [-0.14, 11.22, 52.24], [-5.86, 8.61, 52.18], [0.8, 2.47, 50.16], [-3.35, 4.99, 50.11], [-6.76, 9.96, 50.15], [4.25, 5.0, 50.15], [0.83, 13.71, 48.01], [0.06, 11.21, 47.99], [-3.39, 8.7, 47.97], [4.23, 8.68, 47.96], [4.23, 4.94, 45.85], [-6.75, 9.96, 45.81], [-3.39, 4.96, 45.84], [0.83, 2.49, 45.8], [4.23, 8.73, 43.69], [-3.34, 8.71, 43.68], [0.01, 11.2, 43.65], [0.83, 13.67, 43.64], [0.83, 2.45, 41.53], [-3.34, 4.97, 41.49], [-6.79, 9.95, 41.52], [4.23, 4.98, 41.48], [0.83, 13.71, 39.38], [0.06, 11.21, 39.36], [-3.39, 8.7, 39.34], [4.23, 8.68, 39.33], [4.25, 4.92, 37.22], [-6.72, 9.99, 37.16], [3.4, 9.92, 37.2], [0.82, 2.54, 37.15], [4.23, 8.61, 35.11], [-3.1, 8.36, 34.85], [0.02, 11.29, 35.02], [-5.8, 8.72, 35.04], [0.77, 2.54, 32.87], [3.3, 2.83, 33.52], [6.46, 5.3, 33.52], [4.2, 4.97, 32.54], [-2.57, 7.41, 54.95], [-0.33, 7.75, 53.73], [3.2, 2.96, 53.81], [0.73, 10.08, 54.4], [-2.72, 11.07, 52.28], [3.64, 5.85, 52.6], [-0.14, 3.74, 52.24], [0.94, 6.12, 52.18], [0.8, 9.95, 50.16], [-3.35, 12.47, 50.11], [0.05, 7.47, 50.15], [-2.56, 7.49, 50.15], [0.83, 6.23, 48.01], [0.06, 3.72, 47.99], [3.42, 6.21, 47.97], [-2.57, 11.18, 47.96], [-2.57, 7.44, 45.85], [0.06, 7.46, 45.81], [-3.39, 12.45, 45.84], [0.83, 9.97, 45.8], [-2.57, 11.22, 43.69], [3.46, 6.22, 43.68], [0.01, 3.72, 43.65], [0.83, 6.19, 43.64], [0.83, 9.93, 41.53], [-3.34, 12.45, 41.49], [0.02, 7.46, 41.52], [-2.57, 7.48, 41.48], [0.83, 6.23, 39.38], [0.06, 3.72, 39.36], [3.42, 6.21, 39.34], [-2.57, 11.18, 39.33], [-2.55, 7.4, 37.23], [0.1, 7.47, 37.15], [-3.4, 12.42, 37.2], [0.82, 10.0, 37.16], [-2.57, 11.05, 35.15], [3.68, 5.93, 34.86], [0.02, 3.81, 34.99], [0.99, 6.23, 34.99], [0.82, 10.05, 32.9], [-3.43, 5.45, 33.51], [-0.34, 7.83, 33.47], [-2.6, 7.59, 32.45]], "largest_force_eV_per_A": 0.021}, "run_times": ["structure search with the learned potential PET-MAD and D3 (232 atoms): 428 s on 16 vCPUs (AMD EPYC).", "r²SCAN+rVV10 potentials and edges of a bulk crystal in our DFT code, 2 runs (8 atoms): 4 to 7 s each on 16 vCPUs (AMD EPYC).", "HSE06 band edges of a bulk crystal in our DFT code, 2 runs (8 atoms): 6 to 14 s each on 16 vCPUs (AMD EPYC).", "r²SCAN+rVV10 relaxation of a slab in our DFT code, 3 runs (88 to 232 atoms): 100 to 540 s each on 16 vCPUs (AMD EPYC).", "r²SCAN+rVV10 single point of a slab in our DFT code (232 atoms): 463 s on 60 vCPUs (Intel Xeon).", "r²SCAN+rVV10 single point of a slab in our DFT code, 2 runs (88 to 144 atoms): 257 to 308 s each on 16 vCPUs (Intel Xeon)."]}